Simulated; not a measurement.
{"reaction": "Ru(dmbd)(CO)2 + SiH2Cl2 → Ru(SiH2Cl)(dmbd)Cl(CO)2", "what": "Oxidative addition in the gas: the metal inserts into the Si–Cl bond of SiH2Cl2.", "abbreviations": {"dmbd": "2,3-dimethylbutadiene, C6H10"}, "about": "One reaction of two uncharged molecules in the gas. The first is a precursor for atomic layer or chemical vapour deposition, a fragment of one or the product of its earlier exchanges, and the other a co-reactant, etchant, by-product or radical that it may meet. Such reactions run where doses overlap, and are only analogues of those on a surface. The reaction was listed by rule, so the same pair may react faster in another way, and its molecules may never have been made. Each is taken as a monomer, though some, such as BH3 and many of Al's, dimerise. Formulas show which atoms are joined, and no multiple bonds.", "method": {"program": "PySCF 2.15.1, in Gaussian basis sets with density fitting. Elements beyond Kr have scalar-relativistic core potentials, and lighter ones no relativity.", "search": "The learned potential OrbMol-v2 searched each molecule's shapes, conformers and spins. It sought the path from random guesses with the bonds half made, and by drawing the free molecules together, and followed each saddle down on both sides. Isomers of one complex are taken to interconvert freely.", "structures": "The lowest few forms of each molecule and the lowest path's saddles were relaxed in ωB97X-D3(BJ), in def2-TZVP with def2-SVP on C and H. So were that path's intermediates, and the reactants' complex and the deepest one where the potential binds them by over 34 kJ/mol, in one whole spin. That functional also gave the harmonic vibrations (by finite differences), the dipoles, the Mayer bond orders and the Hirshfeld charges, whose free atoms are spherical, spin-restricted Hartree–Fock ones.", "energies": "Single points on those structures in def2-TZVPD, with no counterpoise correction. ωB97M-V is the main method, and each molecule has the spin that is lowest in it. Open shells are unrestricted, and so is a singlet saddle, pair's complex or molecule with a partly filled d shell, where ωB97X-D3(BJ) finds that lower. Those states were tested for stability only in that functional, from which the others start. The d⁰ molecules of Cr, Ru and Os were tested too, unless a doubt says otherwise, but are taken as open shells only where all four functionals prefer that by 8 kJ/mol or more, since exact exchange favours it. Other singlet molecules are restricted and untested. r²SCAN has no exact exchange, and usually puts barriers too low. Spin–orbit coupling is left out, but for the levels of free O, OH and halogen atoms, which are from separate first-order PBE0 runs in our DFT code.", "thermal_terms": "Ideal gases at 1 bar, of rigid rotors with unscaled harmonic vibrations, each in one conformer. The entropy of modes under about 100 cm⁻¹ is damped by Grimme's formula. All the methods share these terms.", "rates": "Transition-state theory from the free reactants over each saddle, with Eckart's tunnelling. That is in series with their meeting, as hard spheres 5 Å across, and with the products' parting, by detailed balance with such a meeting (or for a single product, with its falling apart at kT/h). They're forward rates, in the limit of high pressure, with any complex in a steady state. An error of 10 kJ/mol changes one eightfold at 300 °C. The shared entropies' error can be tenfold too, and isn't in the spread."}, "known_errors": ["Against measurements on small molecules, ωB97M-V missed three of our five marks. Its reaction enthalpies are off by 7 kJ/mol on average (8%) in 27 cases with no transition metal, which passed, and by 20 (24%) in 14 with one, which missed. Its 16 rates of abstraction are off threefold on average, which passed. Its 12 other rates are off twentyfold, and their changes between like cases by 106%, which missed. The worst are its only two of transition metals: Ti(NMe2)4 with NH3 is ten million times too slow, for no known reason, and Fe(CO)4 with H2, which changes spin, 20,000 times too fast. Its 20 activation energies are off by 7 kJ/mol (42%), which missed. In that order CCSD(T), which lacks that Ti case, is off by 6%, 16%, elevenfold, eightfold and 21%. Four more cases have no calculated rate. Nearly all the rates are of silanes and germanes, and none is of Mo, W, Ru, Rh or Ir, nor of an exchange between centres, a silylation, an addition to an oxo or a transfer of O.", "In 47 random cases with a rate, most of them small, a separate search from other random starts gave one over ten times higher in 1 (2%), by 300,000 times, and over ten times lower in 2.", "DFT refines only the potential's lowest saddle for a stage, unless that fails. "], "molecules": {"Ru(dmbd)(CO)2": {"spin": "singlet", "charges_e": ["Ru +0.30"], "dipole_D": 3.22, "symmetry_number": 1}, "SiH2Cl2": {"spin": "singlet", "reacting_bonds": ["Si–Cl 2.04 Å, order 1.18"], "charges_e": ["Si +0.35"], "dipole_D": 1.23, "symmetry_number": 2}, "Ru(SiH2Cl)(dmbd)Cl(CO)2": {"search": "This form is from a further search, which started from a minimum that was met in seeking a path to it. It's 7 kJ/mol under the first search's in ωB97M-V, from which the path was sought.", "spin": "singlet", "reacting_bonds": ["Ru–Si 2.35 Å, order 0.82", "Ru–Cl 2.42 Å, order 0.79"], "charges_e": ["Ru +0.25"], "dipole_D": 7.13, "symmetry_number": 1}}, "the_parted_bond_in_the_product": "Si–Cl 2.89 Å, order 0.10", "reaction_enthalpy_at_298_K_kJ_mol": {"ωB97M-V": -76.7, "PW6B95-D3(BJ)": -67.7, "PBE0-D3(BJ)": -65.5, "r²SCAN-D4": -63.5, "range": "13.2 kJ/mol, 19% of their mean size", "signs": "agree"}, "of_which_zero_point_kJ_mol": 5.9, "reaction_entropy_at_298_K_J_mol_K": -186.6, "ωB97M-V_reaction_free_energy_at_1_bar_kJ_mol": {"100 °C": -6.9, "200 °C": 11.7, "300 °C": 30.1, "400 °C": 48.2}, "paths": [{"whole_spin": "singlet", "tries": 240, "path": "The lowest found. A lower one may exist.", "stages": [{"saddle_between": "the reactants' complex and the product, by descents on the potential, whose saddle is like this one", "imaginary_mode_cm-1": "189i", "enthalpy_over_the_free_reactants_at_298_K_kJ_mol": {"ωB97M-V": -9.6, "PW6B95-D3(BJ)": -9.3, "PBE0-D3(BJ)": -9.2, "r²SCAN-D4": -4.6, "range": "5.0 kJ/mol, 61% of their mean size", "signs": "agree"}, "of_which_zero_point_kJ_mol": 4.7, "entropy_at_298_K_J_mol_K": -199.7, "parting": ["Si–Cl 2.15 Å, order 0.89"], "forming": ["Ru–Si 2.79 Å, order 0.29", "Ru–Cl 2.49 Å, order 0.43"], "charge_on_the_first_reactants_atoms_e": 0.09, "structure_Å": "Ru 0.00 0.00 0.00; C 1.45 0.01 -1.52; H 2.40 -0.52 -1.37; H 1.59 1.01 -1.94; C 0.35 -0.81 -2.00; C 0.57 -2.24 -2.43; H 1.38 -2.69 -1.84; H -0.32 -2.87 -2.32; H 0.87 -2.26 -3.49; C -0.92 -0.16 -2.00; C -0.93 1.21 -1.54; H -1.91 1.65 -1.36; H -0.20 1.92 -1.94; C -2.21 -0.85 -2.37; H -2.17 -1.94 -2.23; H -2.43 -0.66 -3.43; H -3.04 -0.45 -1.78; C 1.07 -1.23 0.98; O 1.83 -1.93 1.47; C 0.63 1.54 0.98; O 1.06 2.47 1.47; Cl -2.16 -0.09 1.24; Si -1.69 -2.11 0.70; H -0.80 -2.90 -0.18; H -3.06 -2.44 0.24; Cl -1.35 -2.92 2.55"}], "lowest_complexes_found": [{"what": "the reactants' complex", "enthalpy_over_the_free_reactants_at_298_K_kJ_mol": {"ωB97M-V": -133.4, "PW6B95-D3(BJ)": -119.7, "PBE0-D3(BJ)": -131.0, "r²SCAN-D4": -121.8, "range": "13.7 kJ/mol, 11% of their mean size", "signs": "agree"}, "entropy_at_298_K_J_mol_K": -194.9, "parting": ["Si–Cl 2.09 Å, order 1.07"], "forming": ["Ru–Si 2.36 Å, order 0.80", "Ru–Cl 3.70 Å, order 0.03"], "other_bonds_between_the_two": ["Ru–H 1.63 Å, order 0.57"], "charge_on_the_first_reactants_atoms_e": 0.23}]}], "rates": {"°C": [100, 200, 300, 400], "log10_rate_constant_cm3_per_molecule_and_s": {"ωB97M-V": [-15.6, -15.7, -15.8, -15.8], "PW6B95-D3(BJ)": [-15.6, -15.7, -15.8, -15.8], "PBE0-D3(BJ)": [-15.6, -15.8, -15.8, -15.8], "r²SCAN-D4": [-16.3, -16.3, -16.2, -16.2], "range": [0.7, 0.6, 0.4, 0.4]}, "ωB97M-V_log10_chance_per_collision": [-6.0, -6.2, -6.3, -6.3], "ωB97M-V_limited_at_300_°C_by": "a saddle", "ωB97M-V_tunnelling_factor_at_the_highest_saddle": [1.0, 1.0, 1.0, 1.0]}, "doubts": ["A single product has to lose its energy in collisions, so at a reactor's low pressure the rate can be far lower, or the product may fall apart in another way.", "Some of these results are doubtful; see the notes after them."], "notes_on_the_results": {"doubts": ["On the potential the singlet saddle's descent towards the products stops in a strained form, about 41 kJ/mol over them. The way between the two wasn't sought, so the barrier may be higher.", "Its highest saddle lies below the free reactants in electronic energy, where transition-state theory overstates the rate. No barrier was sought on the way into the complex before it."]}, "run_times": ["search over shapes, conformers and spins, with the learned potential OrbMol-v2, 2 runs (5 to 21 atoms): 13 to 119 s each on 4 vCPUs (AMD EPYC, Intel Xeon).", "ωB97X-D3(BJ) relaxations and vibrations, and single points in four functionals, in PySCF (21 atoms): 2,797 s on 8 vCPUs (AMD EPYC).", "ωB97X-D3(BJ) relaxations and vibrations, and single points in four functionals, in PySCF (5 atoms): 66 s on 4 vCPUs (AMD EPYC).", "search over shapes, conformers and spins, with the learned potential OrbMol-v2 (26 atoms): 237 s on 16 vCPUs (AMD EPYC).", "ωB97X-D3(BJ) relaxations and vibrations, and single points in four functionals, in PySCF, 2 runs (26 atoms): 4,649 to 8,647 s each on 16 vCPUs (AMD EPYC).", "search for a reaction's path, with the learned potential OrbMol-v2, 2 runs (26 atoms): 1,325 to 1,443 s each on 16 vCPUs (AMD EPYC, Intel Xeon).", "ωB97X-D3(BJ) saddle search and vibrations, and single points in four functionals, in PySCF (26 atoms): 3,401 s on 16 vCPUs (AMD EPYC).", "ωB97X-D3(BJ) relaxation of a complex, its vibrations, and single points in four functionals, in PySCF (26 atoms): 5,102 s on 16 vCPUs (Intel Xeon)."]}